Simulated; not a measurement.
{"formula": "Fr2HCl", "space_group": "R-3m", "property": "orbital make-up of the electronic states", "method": {"name": "r²SCAN+rVV10, with Löwdin's projections of the states", "program": "our DFT code", "known_error": "In our tests on 61 crystals, our DFT code and VASP agreed within 0.05 eV on a centre and 1 point on a share nine times in ten, but another choice of orbitals often changes a share by 10 to 60% of itself, and typically moves a centre by 0.1 eV, or by 0.3 for an early metal's d and 0.7 for a metal's p."}, "notes": ["Our DFT code projects the states on free atoms' orbitals, made orthogonal by Löwdin's method, and our own script averages over energy, so counts and shares are approximate.", "A shell's centre is the mean energy of the middle 80% of its filled states, over all its element's atoms, and its marks are the means around their 10% and 90% points. Its count includes its share of the bonds, so a formally empty shell has one too.", "Energies are from the valence-band top, and states are counted down to −12 eV, or −17 for Cl 3p. A shell may have gaps between its marks, so its centre is a mean and needn't be a level. Weight in a distant band can pull a mark far out, and the centre too.", "The shares of the highest filled and the lowest empty state are means over any states that are degenerate with them. Those within 0.3 eV can differ, since a flatter band nearby can outweigh that state.", "The values leave out spin–orbit coupling.", "The remaining notes are on the crystal's structure and ground state.", "Nearly all the compounds of Fr from which the hull is built are copies of like elements' compounds, so a missing competing phase is likelier than usual.", "The gap in r²SCAN+rVV10 is typically 20 to 30% too narrow, by our tests."], "caution": "Some of these results are doubtful; see the notes after them.", "values": {"filled_shells": {"H 1s": {"electrons_per_atom": 1.6, "centre_eV": -0.12, "lower_mark_eV": -1.0, "upper_mark_eV": 0.0}, "Cl 3p": {"electrons_per_atom": 5.8, "centre_eV": -2.4, "lower_mark_eV": -2.9, "upper_mark_eV": -2.3}}, "shares_within_0.3_eV_of_the_valence_band_top_percent": {"H 1s": 79, "Cl 3p": 2, "the rest": 19}, "shares_within_0.3_eV_of_the_conduction_band_bottom_percent": {"Cl 3p": 1, "H 1s": 1, "the rest": 99}, "shares_of_the_highest_filled_state_percent": {"H 1s": 88, "Cl 3p": 2, "the rest": 10}, "shares_of_the_lowest_empty_state_percent": {"the rest": 100}}, "structure": {"cell": {"a": 4.742, "c": 23.7}, "sites": [["Fr", "6c", 0, 0, 0.2589], ["H", "3a", 0, 0, 0], ["Cl", "3b", 0, 0, 0.5]], "relaxed_in": "r²SCAN+rVV10", "starting_structure": "a guess, made by putting other elements into another crystal's structure, with its cell estimated from like compounds, by learned potentials and a fit to DFT's volumes"}, "ground_state": {"method": "r²SCAN+rVV10", "program": "our DFT code", "energy_above_hull_meV_per_atom": 30, "magnetic_order": "none"}, "notes_on_the_results": {"notes": ["The rest of the states lies in shells that aren't named, such as most elements' outer s, or in no orbital, as between the atoms. At the conduction-band bottom it is so large that the named shells are a poor description. Most metals' empty p shells aren't projected on, so their neighbours' counts and shares take in part of that weight."]}, "run_times": {"this_property": ["Our DFT code, r²SCAN+rVV10 single point with density of states (4 atoms, 6×6×6 k-mesh, 14×14×14 k-mesh for the density of states): 19 s on 16 vCPUs (Intel Xeon)."]}}